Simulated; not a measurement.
{"material": "Fm-3m Cu(100) on I4₁/amd BaCu₂O₂(001)", "family": "metals on semiconductors and insulators", "design": {"substrate": "BaCu2O2", "film": "Cu", "fit": 1}, "method": "One abrupt interface between two stoichiometric slabs in vacuum, at 0 K, with the film strained to the substrate. Indices are on the axes of each space group's standard setting. Each crystal was relaxed beforehand in r²SCAN+rVV10 in VASP. The learned potential PET-MAD ranked its faces and endings, and with D3 chose the arrangement, and but for magnetic metals and some other magnets set the film's thinning and inner displacements and each slab's far face, which DFT holds as they are. r²SCAN+rVV10 in our DFT code (PAW, 480 eV, dipole correction) relaxed up to 6 Å on each side of the interface, and the same atoms of each slab alone, for up to three pairs of endings. The values are those of the pair with the highest work of separation less the cost of its two cuts, which is the potential's less what the bare slabs gain in DFT. Band edges are those of the unstrained bulk crystals in HSE06, plus any spin–orbit shift from r²SCAN in VASP, lined up by the atoms' potentials in each slab's middle, and followed to the interface along any field there.", "check_against_measurements": {"summary": "The barriers were compared with published measurements on 249 pairs, whatever face was measured and with a pair's two barriers related by its measured gap, and were 0.45 eV off for electrons and 0.53 for holes (root mean square), with the largest misses on wide gaps. Their differences between two substrates under one metal beat predicting none, though for electrons only narrowly without the gaps of over 5 eV, but those between two metals on one substrate didn't: they were 0.44 eV off against 0.38, though 70% of those measured at 0.2 eV or more had the right sign. The works were compared with those of 62 pairs, mostly from liquid drops on ceramics or glass and then raised by 28% (the median by which the solid metals' calculated surface energies exceed their liquids' measured surface tensions), and were 0.76 J/m² too high on average, most of all on nitrides, SiC and diamond, and their differences were worse than predicting none (1.04 against 0.54 J/m²). The dipole is unchecked. Where two metals' barriers were calculated to differ by 0.65 eV or more, the measured difference was typically a third of that, so a ranking of metals is the calculation's, and may not hold in real contacts. The 25 electron barriers that were calculated at 0.6 eV or less, with 1.5 eV or more for holes, were 0.5 eV too low on average. About a fifth of the library was added after this comparison: most of its magnets, ordered alloys and semimetals, every crystal of over 24 atoms, and those with Pr, Nd or a noble gas. Eleven electron barriers with those metals, seven of them Cr's, were then 0.77 eV off, or 0.43 without Cr on BN, which was 2.2 eV too low. Three more were stopped unfinished.", "properties": {"electron barrier": {"bar": "missed, with an error in a change of substrate of 0.63 eV, against a bar of 0.40 and 1.31 for predicting no change", "least_change_taken_as_resolved": "0.65 eV"}, "hole barrier": {"bar": "missed, with an error in a change of substrate of 0.80 eV, against a bar of 0.40 and 1.71 for predicting no change", "least_change_taken_as_resolved": "0.8 eV"}}, "failed": {"a barrier's change between two metals on one substrate": "an error of 0.44 eV, against a bar of 0.40 and 0.38 for predicting no change", "work of separation": "an error in a change of 1.04 J/m², against a bar of 0.45 and 0.54 for predicting no change"}}, "warnings": ["Nothing tests how far the two crystals would react in time, or whether this interface could be grown. Other faces, endings or oxygen contents can give very different values."], "caution": "Some of these results are doubtful; see the notes after them.", "substrate": {"formula": "BaCu2O2", "space_group": "I4_1/amd", "lattice_lengths_A": [5.693, 5.693, 10.027], "face": "(001)", "cells_in_the_ending": 1, "outer_planes_before_relaxing": "Cu, BaO₂ at 1.3 Å, Cu₂ at 2.5 Å (the cut goes through a plane of Cu₂, and leaves it partly filled, with Cu)", "on_the_relaxed_bare_face": "each element's outermost atom lies at a depth of 0.0 Å for Ba, 0.0 Å for O and 0.0 Å for Cu", "hse06_gap_eV": 2.58, "r2scan_rvv10_gap_without_spin_orbit_coupling_eV": 1.58, "spin_orbit_coupling_included": true, "bare_ionisation_energy_eV": 4.2, "bare_electron_affinity_eV": 1.62}, "film": {"formula": "Cu", "space_group": "Fm-3m", "lattice_lengths_A": [3.569, 3.569, 3.569], "face": "(100)", "cells_in_the_ending": 1, "outer_planes_before_relaxing": "Cu, Cu at 1.8 Å", "note": "The lattice lengths are the unstrained crystal's, and the bare levels the strained film's.", "bare_work_function_eV": 4.61}, "fit": "5 cells of Cu(100) on 1 of BaCu₂O₂(001), with [031] along [100], in 32.4 Å² and 75 atoms; the film is strained by +0.9% and +0.9% in the plane and −1.2% along its normal", "values": {"electron_barrier_eV": 0.99, "hole_barrier_eV": 1.6, "work_of_separation_J_per_m2": 1.44, "shortest_distance_across_A": 2.06, "interface_dipole_eV": 2.0}, "standard_errors": {}, "definitions": {"electron_barrier_eV": "The substrate's conduction edge less the Fermi level.", "hole_barrier_eV": "The Fermi level less the substrate's valence edge.", "work_of_separation_J_per_m2": "The energy to part the interface into two relaxed slabs, with the film still strained.", "shortest_distance_across_A": "The shortest distance between an atom of the substrate and one of the film.", "interface_dipole_eV": "How far joining raises the film's levels against the substrate's, from where a common vacuum level puts them."}, "search": ["the learned potential PET-MAD, with D3's dispersion, relaxed 32 placings, and has a work of separation of 1.61 J/m² for this one", "BaCu₂O₂ ends, before relaxing and in one cell of its face, in Cu, BaO₂ at 1.3 Å, Cu₂ at 2.5 Å (the cut goes through a plane of Cu₂, and leaves it partly filled, with Cu)"], "other_endings": [], "bonding": "shortest distance across 2.06 Å (Cu–O, the film's atom first); contacts within 1.17 times their covalent radii and 0.7 Å of both atoms' shortest: Cu–O 3.1 per nm² at 2.06 Å, Cu–Cu 12.3 per nm² at 2.40–2.51 Å, Cu–Ba 3.1 per nm² at 2.84 Å", "structure": {"cell_A": [[5.693, 0.0, 0.0], [0.0, 5.693, 0.0], [0.0, 0.0, 44.8]], "symbols": "Cu O Ba O Cu Cu O Ba O Cu Cu O Ba O Cu Cu O Ba O Cu Cu O Ba O Cu Cu O Ba O Cu Cu O Ba O Cu Cu O Ba O Cu Cu Cu Cu Cu Cu Cu Cu Cu Cu Cu Cu Cu Cu Cu Cu Cu Cu Cu Cu Cu Cu Cu Cu Cu Cu Cu Cu Cu Cu Cu Cu Cu Cu Cu Cu", "substrate_atoms": 40, "positions_from_the_learned_potential_A": [[5.68, 1.82, 7.27], [5.66, 0.02, 7.24], [2.85, 5.62, 7.2], [2.84, 2.89, 7.62], [4.2, 2.9, 8.82], [1.48, 2.89, 8.81], [5.69, 2.95, 9.88], [5.69, 0.01, 9.84], [2.84, 0.01, 9.92], [2.84, 4.25, 11.06], [2.85, 1.44, 11.08], [2.85, 2.85, 12.28], [0.0, 2.85, 12.38], [5.69, 5.69, 12.48], [1.42, 0.0, 13.63], [4.27, 0.0, 13.63], [2.85, 0.0, 14.78], [2.85, 2.85, 14.89], [5.69, 2.85, 14.99], [0.0, 1.42, 16.14], [0.0, 4.27, 16.14], [0.0, 0.0, 17.29], [2.85, 0.0, 17.39], [2.85, 2.85, 17.5], [4.27, 2.85, 18.65], [1.42, 2.85, 18.65], [0.0, 2.85, 19.8], [0.0, 0.0, 19.9], [2.85, 5.69, 20.0], [2.85, 4.27, 21.12], [2.85, 1.44, 21.11], [2.85, 2.85, 22.25], [5.67, 2.84, 22.45], [0.12, 0.06, 22.55], [1.49, 5.65, 23.77], [4.38, 0.0, 23.69], [2.98, 5.62, 24.85], [2.73, 2.75, 24.78], [5.3, 2.91, 25.02], [5.68, 4.71, 25.56], [0.37, 0.77, 37.6], [5.49, 4.75, 35.9], [0.37, 0.77, 34.14], [5.49, 4.75, 32.41], [0.37, 0.75, 30.69], [5.43, 4.76, 28.87], [0.43, 0.72, 27.18], [1.51, 4.18, 37.6], [0.94, 2.47, 35.9], [1.51, 4.18, 34.14], [0.94, 2.47, 32.41], [1.5, 4.17, 30.67], [0.87, 2.48, 28.98], [1.53, 4.19, 27.35], [3.78, 5.32, 37.6], [3.22, 3.61, 35.9], [3.79, 5.32, 34.14], [3.22, 3.61, 32.41], [3.79, 5.33, 30.7], [3.3, 3.67, 28.92], [3.69, 5.44, 26.92], [4.92, 3.04, 37.6], [4.35, 1.33, 35.9], [4.93, 3.04, 34.14], [4.36, 1.34, 32.41], [4.91, 3.05, 30.7], [4.4, 1.31, 28.92], [4.99, 2.89, 27.04], [2.65, 1.9, 37.6], [2.08, 0.2, 35.9], [2.65, 1.91, 34.14], [2.08, 0.2, 32.41], [2.65, 1.92, 30.67], [2.09, 0.17, 28.99], [2.61, 1.91, 27.49]], "relaxed_positions_A": [[5.68, 1.82, 7.27], [5.66, 0.02, 7.24], [2.85, 5.62, 7.2], [2.84, 2.89, 7.62], [4.2, 2.9, 8.82], [1.48, 2.89, 8.81], [5.69, 2.95, 9.88], [5.69, 0.01, 9.84], [2.84, 0.01, 9.92], [2.84, 4.25, 11.06], [2.85, 1.44, 11.08], [2.85, 2.85, 12.28], [0.0, 2.85, 12.38], [5.69, 5.69, 12.48], [1.42, 0.0, 13.63], [4.27, 0.0, 13.63], [2.85, 0.0, 14.78], [2.85, 2.85, 14.89], [5.69, 2.85, 14.99], [0.0, 1.42, 16.14], [0.0, 4.27, 16.14], [0.0, 0.0, 17.29], [2.85, 0.0, 17.39], [2.85, 2.85, 17.5], [4.27, 2.85, 18.65], [1.42, 2.85, 18.65], [0.0, 2.85, 19.8], [0.0, 0.0, 19.9], [2.85, 5.69, 20.0], [2.83, 4.27, 21.12], [2.83, 1.43, 21.12], [2.82, 2.85, 22.25], [5.64, 2.84, 22.45], [0.08, 0.04, 22.52], [1.47, 5.63, 23.7], [4.34, -0.03, 23.65], [2.93, 5.59, 24.79], [2.73, 2.72, 24.79], [5.33, 2.97, 25.03], [5.68, 4.75, 25.58], [0.39, 0.77, 37.69], [5.51, 4.75, 36.0], [0.39, 0.77, 34.24], [5.51, 4.75, 32.51], [0.39, 0.75, 30.75], [5.46, 4.75, 28.92], [0.44, 0.74, 27.23], [1.53, 4.18, 37.69], [0.96, 2.47, 36.0], [1.53, 4.18, 34.24], [0.96, 2.47, 32.51], [1.53, 4.18, 30.74], [0.9, 2.48, 29.03], [1.54, 4.19, 27.37], [3.8, 5.32, 37.69], [3.23, 3.61, 36.0], [3.81, 5.32, 34.24], [3.24, 3.61, 32.51], [3.82, 5.33, 30.75], [3.31, 3.66, 28.96], [3.75, 5.42, 27.05], [4.94, 3.04, 37.69], [4.37, 1.34, 36.0], [4.94, 3.04, 34.24], [4.37, 1.34, 32.51], [4.93, 3.05, 30.76], [4.42, 1.32, 28.97], [5.02, 2.93, 27.06], [2.66, 1.9, 37.69], [2.1, 0.2, 36.0], [2.67, 1.91, 34.24], [2.1, 0.2, 32.51], [2.67, 1.91, 30.74], [2.11, 0.17, 29.04], [2.64, 1.91, 27.52]], "largest_force_eV_per_A": 0.025}, "notes_on_the_results": {"known_limit": "Against measurements of liquid metals on crystals with a gap, this method's works of separation did worse than predicting no change. They are those of ideal, clean faces, and can be many times the measured ones, above all on diamond, SiC and nitrides. Our DFT code often warns that a k-mesh, which is shifted off Γ, lacks the crystal's symmetry. For 107 bulk crystals with that warning, the HSE06 gaps were within 0.1 eV of VASP's. Its effect on the slabs is untested. ", "warnings": ["BaCu₂O₂'s bare levels, and so the dipole, are those of its partly filled plane, and may be far from a real surface's. So may the line-up, where the crystals hardly bond.", "Alone, the slab of BaCu₂O₂ has rearranged, moving an atom of Cu by 1.2 Å, much as in the joined cell. Its bare levels are that slab's, and the work is measured against it."]}, "run_times": ["structure search with the learned potential PET-MAD and D3 (75 atoms): 190 s on 16 vCPUs (AMD EPYC).", "r²SCAN+rVV10 potentials and edges of a bulk crystal in our DFT code (10 atoms): 6 s on 16 vCPUs (AMD EPYC).", "HSE06 band edges of a bulk crystal in our DFT code (10 atoms): 7 s on 16 vCPUs (AMD EPYC).", "r²SCAN+rVV10 relaxation of a slab in our DFT code, 3 runs (35 to 75 atoms): 43 to 281 s each on 16 vCPUs (AMD EPYC).", "r²SCAN+rVV10 single point of a slab in our DFT code, 3 runs (35 to 75 atoms): 35 to 234 s each on 16 vCPUs (AMD EPYC, Intel Xeon)."]}